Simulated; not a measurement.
{"formula": "Cs2KScAt6", "space_group": "Fm-3m", "property": "electric field gradients and quadrupole couplings", "method": {"name": "r²SCAN+rVV10", "program": "dft", "known_error": "In our tests on 74 crystals, 83 quadrupole couplings of various elements lay typically 10% from the measured ones, and within 25% four times in five, though small ones can be far off."}, "notes": ["The gradients are for atoms at rest. Vzz is the tensor's principal value of largest size.", "Spin–orbit coupling is left out, which can move the gradients at and beside At. In our tests it moved some heavy elements' by next to nothing, and Bi's in Bi₂Se₃ by over half.", "We haven't compared a gradient at At with measurement, so the known error doesn't cover it.", "The remaining notes are on the crystal's structure and ground state.", "Nearly all the compounds of At from which the hull is built are copies of like elements' compounds, so a missing competing phase is likelier than usual.", "Spin–orbit coupling, left out unless a result names it, is strong in At. In our r²SCAN tests it raised four astatides' formation energies by 0.2 eV per At atom, lowered KAtF₄'s by as much, and narrowed the astatides' gaps by up to 0.9 eV.", "The gap in r²SCAN+rVV10 is typically 20 to 30% too narrow, by our tests.", "With spin–orbit coupling a gap in r²SCAN+rVV10 is usually too narrow, so it needn't be nearer the real one than the gap without."], "structure": {"cell": {"a": 12.578}, "sites": [["Cs", "8c", 0.25, 0.25, 0.25], ["K", "4a", 0, 0, 0], ["Sc", "4b", 0.5, 0.5, 0.5], ["At", "24e", 0.265, 0, 0]], "relaxed_in": "r²SCAN+rVV10", "starting_structure": "a guess, made by putting other elements into another crystal's structure, with its cell estimated from like compounds, by learned potentials and a fit to DFT's volumes"}, "values": {"sites": {"Cs": {"Vzz_1e21_V_per_m2": 0.0}, "K": {"Vzz_1e21_V_per_m2": 0.0}, "Sc": {"Vzz_1e21_V_per_m2": 0.0}, "At": {"Vzz_1e21_V_per_m2": 37.5, "asymmetry": 0.0, "Vzz_axis": "along ⟨100⟩ (towards a neighbouring Sc)"}}}, "ground_state": {"method": "r²SCAN+rVV10", "program": "dft", "energy_above_hull_meV_per_atom": 55, "magnetic_order": "none"}, "notes_on_the_results": {"notes": ["Among the atoms of At, Vzz lies along 3 different directions.", "By Löwdin's projections, At's p orbital along the axis of Vzz holds 1.73 electrons, and the two across it 1.86 each on average. These counts move charge from anions to cations, so they compare only between sites with like neighbours, and to about 0.03 electron. In our tests an imbalance of under 0.2 electron followed the gradient poorly."]}, "run_times": {"this_property": ["r²SCAN+rVV10 single point with electric field gradients (10 atoms, 5×5×5 k-mesh): 29 s on 4 vCPUs (Intel Xeon).", "r²SCAN+rVV10 single point (10 atoms, 5×5×5 k-mesh): 47 s on 4 vCPUs (Intel Xeon).", "Together these used 5.1 vCPU-minutes."]}}